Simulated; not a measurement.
{"formula": "Mn3Rh5", "space_group": "Amm2", "property": "Bader charges", "method": {"name": "r²SCAN, with Bader's analysis of the density", "program": "our DFT code", "known_error": "In our tests on over 100 crystals, our DFT code's and VASP's mean charges of an element differed by 0.01 e in the median, and by about 0.3 e at most, in perchlorates, where our DFT code's match a calculation with all the electrons."}, "notes": ["Sites are numbered by element in the order of the structure's list, and are given only where an element's atoms differ by 0.05 e or more.", "A Bader charge is not an oxidation state: in a salt it's usually smaller, and in an alloy it also counts how the atoms share the space.", "Our own script averages the atoms' charges, and gives any maximum of the density on a bond between two like atoms of a non-metal or metalloid to those atoms.", "Electrons between the atoms, as in an electride, count as an atom's unless the density has a maximum there.", "The remaining notes are on the crystal's structure and ground state.", "r²SCAN can give a metal moments that are too large, or that the real one lacks, and can choose the wrong order.", "r²SCAN's large moments on Mn made several metals' volumes over 5% too large in our tests."], "values": {"mean_charges_e": {"Mn": 0.78, "Rh": -0.47}, "charges_of_unlike_sites_e": {"Mn1": 0.81, "Mn2": 0.73, "Mn3": 0.8, "Rh1": -0.29, "Rh2": -0.5, "Rh3": -0.52}, "mean_basin_volumes_Å3": {"Mn": 10.5, "Rh": 15.7}}, "structure": {"cell": {"a": 4.328, "b": 5.498, "c": 9.262}, "sites": [["Mn", "2a", 0, 0, 0.004], ["Mn", "2a", 0, 0, 0.5], ["Mn", "2b", 0.5, 0, 0.6792], ["Rh", "2b", 0.5, 0, 0.1762], ["Rh", "4d", 0, 0.2495, 0.7523], ["Rh", "4e", 0.5, 0.2508, 0.4271]], "relaxed_in": "r²SCAN", "starting_structure": "a guess, made by putting other elements into another crystal's structure, and relaxing or resizing it with learned potentials"}, "ground_state": {"method": "r²SCAN", "program": "our DFT code", "energy_above_hull_meV_per_atom": 40, "magnetic_order": "ferrimagnetic"}, "run_times": {"this_property": ["Our DFT code, r²SCAN single point with Bader charges (8 atoms, 768 k-points, spin-polarised): 55 s on 16 vCPUs (AMD EPYC)."]}}